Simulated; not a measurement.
{"formula": "Cm(SO4)(OH)", "space_group": "P2_1/c", "property": "magnetic ordering temperature, exchange couplings and magnons", "method": {"name": "r²SCAN fit to collinear orders' energies, with a classical Monte Carlo", "program": "The DFT code and UppASD 6.0.2", "known_error": "Our tests had too few crystals with such spins to give its error."}, "notes": ["The couplings are from the energies of collinear orders, with the relaxed crystal held. 14 runs were made, in cells of up to 64 atoms. The k-meshes have 12 to 24 points.", "The Curie–Weiss temperature is much rougher than an ordering temperature, and can have the wrong sign where couplings compete.", "With the same couplings, quantum spins S would have mean-field and Curie–Weiss temperatures (S + 1)/S times as large as these classical ones.", "The remaining notes are on the crystal's structure and ground state.", "Nearly all the compounds of Cm from which the hull is built are copies of like elements' compounds, so a missing competing phase is likelier than usual.", "The gap in r²SCAN is typically 20 to 30% too narrow, by our tests.", "With spin–orbit coupling a gap in r²SCAN is usually too narrow, so it needn't be nearer the real one than the gap without.", "r²SCAN can choose the wrong magnetic order, or give one to a crystal that really has none."], "caution": "Some of these results are doubtful; see the notes after them.", "structure": {"cell": {"a": 4.467, "b": 12.422, "c": 7.035, "beta": 111.15}, "sites": [["Cm", "4e", 0.1636, 0.0634, 0.3015], ["H", "4e", 0.21, 0.6545, 0.9757], ["S", "4e", 0.4073, 0.1463, 0.8886], ["O", "4e", 0.1987, 0.0686, 0.9497], ["O", "4e", 0.2347, 0.5847, 0.0418], ["O", "4e", 0.2288, 0.2531, 0.3218], ["O", "4e", 0.2989, 0.6661, 0.4366], ["O", "4e", 0.4751, 0.0976, 0.7169]], "relaxed_in": "r²SCAN", "starting_structure": "a guess, made by putting other elements into another crystal's structure, with its cell estimated from like compounds, by learned potentials and a fit to DFT's volumes"}, "values": {"neel_temperature_K": null}, "ground_state": {"method": "r²SCAN", "program": "dft", "energy_above_hull_meV_per_atom": 0, "magnetic_order": "antiferromagnetic"}, "notes_on_the_results": {"notes": ["Because of the f moments of Cm, none of the figures below is given as a value.", "They are fitted to E = −Σ J e·e over pairs of unit vectors, so a positive J favours parallel spins. There are 7 couplings, out to 6.4 Å, which take in those of longer bonds. Of the couplings, 1 is too small to tell from none, and taken as none. The fit has no separate term for one bond within that reach, at 6.22 Å, so its coupling is either missing or taken in by others. The fit misses the energies by 0.01 meV per spin, where those energies span 5.0 meV per spin. The spins are Cm 7.0 μB, by the orders' net moments. Spin–orbit coupling is left out, and the functional describes the f moments of Cm badly, so what follows may be far from the truth.", "The chief couplings in meV, each with the first atom's number of such neighbours and how their spins lie: Cm–Cm −2.96 (1 at 3.64 Å, opposed), −1.76 (1 at 3.92 Å, opposed), −0.24 (1 at 4.26 Å, opposed), −0.10 (2 at 4.47 Å, parallel), −0.01 (2 at 5.82 Å, opposed), −0.01 (1 at 6.12 Å, opposed).", "All of one atom's couplings add up to: Cm +4.81 meV. In such a sum each counts as positive where it favours this order. In the model, parallel spins lie 5.0 meV per spin above this order, with the structure held.", "In the model this order is stable against every small turn, so no spiral, canting or other order lies lower.", "In a classical Monte Carlo (UppASD) it orders at 4.7 K, against 19 K in mean field. In one direction its order has next to no stiffness, since its layers or chains are hardly coupled or since couplings cancel, and a lone layer or chain of such spins never quite orders. So the Monte Carlo's figure is only an estimate: the temperature at which the order spreads across the finite sample that was simulated, or across one of its layers. Whether and where the real crystal orders would depend on its anisotropy and on quantum fluctuations, which are left out. The Curie–Weiss temperature is −20 K for these classical spins.", "Magnons, by UppASD's linear spin-wave theory without anisotropy: their band is 1.3 meV wide, and long waves travel at 0.42 km/s in the fastest direction and 0.10 in the slowest."]}, "run_times": {"this_property": ["r²SCAN single point, 14 runs (spin-polarised): from 17 s to 96 s (both of those: 64 atoms, 15 k-points) on 16 vCPUs, summing to 12 min.", "UppASD, classical Heisenberg Monte Carlo temperature scan with the model's ground state and spin waves (4 spins and 16 couplings per cell, supercells of some thousands of spins): 64 s on 16 vCPUs (AMD EPYC).", "Together these used 3.4 vCPU-hours."]}}